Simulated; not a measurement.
{"formula": "WRe3Be8", "space_group": "P3m1", "property": "orbital make-up of the electronic states", "method": {"name": "r²SCAN, with Löwdin's projections of the states", "program": "our DFT code", "known_error": "In our tests on 61 crystals, our DFT code and VASP agreed within 0.05 eV on a centre and 1 point on a share nine times in ten, but another choice of orbitals often changes a share by 10 to 60% of itself, and typically moves a centre by 0.1 eV, or by 0.3 for an early metal's d and 0.7 for a metal's p."}, "notes": ["Our DFT code projects the states on free atoms' orbitals, made orthogonal by Löwdin's method, and our own script averages over energy, so counts and shares are approximate.", "A shell's centre is the mean energy of the middle 80% of its filled states, over all its element's atoms, and its marks are the means around their 10% and 90% points. Its count includes its share of the bonds, so a formally empty shell has one too.", "Energies are from the Fermi level, and states are counted down to −12 eV, or −17 for W 5d. A shell may have gaps between its marks, so its centre is a mean and needn't be a level. Weight in a distant band can pull a mark far out, and the centre too.", "Densities of states are of both spins, and are converged to about 5%, except beside narrow peaks and in dips. Those at the Fermi level are averaged over about 0.1 eV, so beside a steep edge they take in its tail.", "The rest of the states lies in shells that aren't named, such as most elements' outer s, or in no orbital, as between the atoms. Most metals' empty p shells aren't projected on, so their neighbours' counts and shares take in part of that weight.", "These states are calculated without spin–orbit coupling, which would split Re 5d and W 5d."], "structure": {"cell": {"a": 4.373, "c": 7.156}, "sites": [["W", "1a", 0, 0, 0], ["Re", "1a", 0, 0, 0.3767], ["Re", "1b", "1/3", "2/3", 0.4998], ["Re", "1b", "1/3", "2/3", 0.8769], ["Be", "1c", "2/3", "1/3", 0.4401], ["Be", "1c", "2/3", "1/3", 0.9377], ["Be", "3d", 0.4972, 0.5028, 0.1907], ["Be", "3d", 0.836, 0.164, 0.6864]], "relaxed_in": "r²SCAN", "starting_structure": "a guess, made by putting other elements into another crystal's structure, and relaxing or resizing it with learned potentials"}, "values": {"filled_shells": {"W 5d": {"electrons_per_atom": 4.8, "centre_eV": -3.41, "lower_mark_eV": -6.3, "upper_mark_eV": -1.1}, "Re 5d": {"electrons_per_atom": 5.8, "centre_eV": -3.63, "lower_mark_eV": -6.3, "upper_mark_eV": -1.2}}, "states_at_the_fermi_level_per_eV_per_atom": 0.24, "mean_states_per_eV_per_atom_in_ranges_from_the_fermi_level": {"−1.5 to 0 eV": 0.24, "−0.3 to 0 eV": 0.22, "0 to 0.3 eV": 0.31, "0 to 1.5 eV": 0.35}, "shares_at_the_fermi_level_percent": {"Re 5d": 60, "W 5d": 17, "the rest": 23}, "states_at_the_fermi_level_per_eV_per_atom_of_its_element": {"W 5d": 0.47, "Re 5d": 0.57}}, "ground_state": {"method": "r²SCAN", "program": "our DFT code", "energy_above_hull_meV_per_atom": 0, "magnetic_order": "none"}, "notes_on_the_results": {"notes": ["Within 1.5 eV of the Fermi level the density of states, per eV and atom and averaged over about 0.1 eV, is highest (0.44) at +1.40 eV. Within 1.5 eV of the Fermi level it is lowest (0.16) at −0.90 eV."]}, "run_times": {"this_property": ["Our DFT code, r²SCAN single point with density of states (12 atoms, 405 k-points, 2,601-point k-mesh for the density of states): 11 s on 16 vCPUs (AMD EPYC)."]}}